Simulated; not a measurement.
{"property": "nucleation of a metal on a surface: a small cluster, flat against heaped", "metal": "Ru", "atoms": 3, "substrate": "bare IrO₂(110)", "series": ["Ru clusters on bare IrO₂(110), by the number of atoms", "Clusters of 3 atoms on bare IrO₂(110), by the metal", "Clusters of 3 Ru atoms, by the substrate"], "slab": "The slab was cut from the bulk crystal, with 3 trilayers. The lowest is held at the bulk's places. Its cell has 108 atoms. This thin slab shears by about 0.2 Å across its rows, which a thick one may not.", "method": "Plane-wave PAW DFT, with a dipole correction, a 3×3 k-mesh and 0.15 eV of Gaussian smearing, from which the energies are extrapolated to none. r²SCAN+rVV10 (cutoff 570 eV) chose the structures. RPBE (510 eV) and PBEsol (510 eV) relaxed those again wherever they give a value, with no wider search. All are on r²SCAN+rVV10's lattice. In the DFT code each final energy had a search for lower electronic states with collinear spins, which doesn't try every magnetic order. There is no spin–orbit, zero-point or thermal term, and no vibrations were calculated. The free atom is in each method's lowest state, which needn't be the real atom's.", "search": "The learned potentials PET-MAD-S v1.6.0 and PET-OMat-S v1.0.0 (with D3) and a third one relaxed 370 random, grown and altered starts, and any that split or came within 4.3 Å of its periodic image was dropped. r²SCAN+rVV10 at 450 eV on a 2×2 k-mesh shifted off Γ began to relax 16 of their low structures, and went on with 8, of which 3 had the full settings. A potential also chose some of the relaxations' steps, but every structure here ends on DFT's own forces (at most 0.06 eV/Å, or 0.08 in the other relaxed methods).", "definitions": "A cluster is heaped if an atom sits on top of others, or stands over 1.2 Å above one and clearly further from the slab, so an upright one counts. Any other is called flat, and can be tilted, puckered or even three-dimensional. Either may be a saddle. One under which a bond of the slab has parted counts apart, as reacted. Reactions, alloying and defects weren't searched for. But for their difference, the energies are of the lower of flat and heaped, and a positive binding is a gain.", "known_errors": "This method missed our own marks against measurements. In r²SCAN+rVV10, dimers' binding on metals had a median error of 47% (0.09 eV; always guessing the measured median gives 34%), too strong in 6 of 14, with the right sign in 10 of 11 changes over 0.1 eV. Lone atoms' binding, nearly all on metals, had a median error of 26% (0.53 eV; always guessing the measured median gives 15%), too strong in 21 of 26, with the right sign in 48 of 62 changes over 0.1 eV. Whether the flat cluster of six is the lower gave the observed wetting in 50 of 59 pairs, and wrongly said 'wets' in 9 and 'does not wet' in 0, while guessing that metals alone are wetted gets 50. No nitride, silica or passivated face was among these. A search of twice the effort from another seed, on 25 random pairs of this sort, ended over 0.1 eV lower for 8 of 129 structures and as much higher for 1 (by at most 1.2 eV, or 11% of that one's binding against free atoms). It found 6 forms that the first hadn't, and missed 3. With a denser mesh (and a metal one layer thicker) or a wider sheet, the binding per atom of 12 clusters of four against free atoms moved by at most 0.09 eV (2%). Heaped less flat moved by at most 0.11 eV (10% of its mean size), but for one case whose new search missed the lowest heap, by 2.0 eV.", "doubts": ["Some of these results are doubtful; see the notes after them."], "energies_eV": {"heaped less flat, for the whole cluster (positive if flat is lower)": {"r²SCAN+rVV10": 1.12, "RPBE": 0.44, "PBEsol": 0.78}, "binding per atom, against lone adatoms": {"r²SCAN+rVV10": 0.78, "RPBE": 0.86, "PBEsol": 1.01}, "binding of the last atom, against a lone adatom": {"r²SCAN+rVV10": 0.8, "RPBE": 0.76, "PBEsol": 1.18}, "energy per atom over the bulk metal": {"r²SCAN+rVV10": 1.59, "RPBE": 1.72, "PBEsol": 1.98}, "binding per atom, against free atoms": {"r²SCAN+rVV10": 5.08, "RPBE": 4.26, "PBEsol": 5.79}}, "agreement_on_the_sign": {"heaped less flat, for the whole cluster (positive if flat is lower)": "all 3 methods agree", "binding per atom, against lone adatoms": "all 3 methods agree"}, "structures_in_r²SCAN+rVV10": {"surface_cell_ang": [[11.4, 0.0], [-4.37, 10.52]], "flat": {"shape": "planar", "raised_atoms": 0, "distances_between_neighbours_ang": [2.29, 2.42, 2.97], "each_atom's_nearest_in_the_slab_ang": ["O 2.02", "O 1.98, O 2.09", "O 2.04"], "heights_over_the_clean_slab's_highest_atom_but_H_ang": [0.95, 0.79, 1.0], "largest_move_of_a_slab_atom_but_H_ang": 0.41, "bader_charge_e": 1.67, "atoms'_Hirshfeld_moments_muB": [1.9, 0.8, 1.4], "moment_of_the_cell_muB": 3.0, "work_function_eV": 4.87, "binding_within_the_cluster_lifted_off_and_frozen_eV": 5.9, "binding_of_that_frozen_cluster_to_the_slab_eV": 9.35, "distance_to_its_periodic_image_ang": 8.6, "atoms_from_its_middle_ang": ["Ru 0.70 -1.41 0.04", "Ru 0.50 1.56 -0.12", "Ru -1.20 -0.15 0.09"], "nearest_slab_atoms_ang": ["O 1.07 1.19 -1.98", "O 0.05 -3.12 -0.81", "O -2.56 -1.36 -0.83", "O 0.75 3.52 -0.79", "Ir 1.69 -0.71 -2.10", "Ir -0.95 1.06 -2.15", "O -0.28 -0.80 -2.53", "Ir 2.20 2.86 -2.08", "O 2.38 -2.59 -2.13", "O -2.94 0.97 -2.17", "O 3.48 1.97 -0.89", "Ir -1.37 -2.41 -2.12", "O -1.61 2.96 -2.00"]}, "heaped": {"shape": "planar", "raised_atoms": 1, "distances_between_neighbours_ang": [2.3, 2.31, 2.43], "each_atom's_nearest_in_the_slab_ang": ["O 1.93", "O 3.86", "O 1.96"], "heights_over_the_clean_slab's_highest_atom_but_H_ang": [0.68, 2.41, 0.83], "largest_move_of_a_slab_atom_but_H_ang": 0.52, "bader_charge_e": 1.25, "atoms'_Hirshfeld_moments_muB": [0.0, 1.8, 0.7], "moment_of_the_cell_muB": 1.2, "work_function_eV": 4.78, "binding_within_the_cluster_lifted_off_and_frozen_eV": 6.56, "binding_of_that_frozen_cluster_to_the_slab_eV": 7.56, "distance_to_its_periodic_image_ang": 9.3, "atoms_from_its_middle_ang": ["Ru -1.21 0.26 -0.63", "Ru 0.28 0.63 1.11", "Ru 0.93 -0.90 -0.48"], "nearest_slab_atoms_ang": ["O -2.67 -0.88 -1.16", "O 0.12 -2.55 -1.15", "Ir 1.78 0.01 -2.49", "Ir -0.82 1.72 -2.48", "O -0.16 -0.11 -3.02", "Ir -1.27 -1.72 -2.46", "O 2.46 -1.89 -2.55", "O -2.84 1.64 -2.53", "Ir -3.96 0.03 -2.46", "Ir 1.39 -3.53 -2.45", "O 1.16 1.89 -2.44"]}}, "lone_adatom": {"binding_against_the_free_atom_eV": {"r²SCAN+rVV10": 4.3, "RPBE": 3.4, "PBEsol": 4.79}, "in_r²SCAN+rVV10": {"each_atom's_nearest_in_the_slab_ang": ["O 1.96"], "heights_over_the_clean_slab's_highest_atom_but_H_ang": [0.88], "largest_move_of_a_slab_atom_but_H_ang": 0.54, "bader_charge_e": 0.78, "atoms'_Hirshfeld_moments_muB": [2.4], "moment_of_the_cell_muB": 1.5, "work_function_eV": 5.26}}, "free_atom's_unpaired_electrons": {"r²SCAN+rVV10": 4.0, "RPBE": 4.0, "PBEsol": 4.0}, "bulk_metal_cohesive_energy_eV": {"r²SCAN+rVV10": 6.67, "RPBE": 5.98, "PBEsol": 7.77}, "clean_slab_in_r²SCAN+rVV10": {"work_function_eV": 6.09}, "other_runs": "Those of the lone adatom, the clean slab and the other references are in this pair's record of two atoms, and each smaller cluster's in its own.", "notes_on_the_results": {"doubts": ["Under the lone adatom, a slab atom over 4.5 Å away moved by 0.5 Å, so its energy may include a change of the surface itself."]}, "run_times": ["relaxations with a learned potential, and not DFT, 4 runs (111 atoms): 1 to 21 s each on one shared H100.", "search for a cluster's structures on the learned potential PET-MAD-S v1.6.0 (111 atoms): 707 s on 8 vCPUs (AMD EPYC).", "search for a cluster's structures on the learned potential PET-OMat-S v1.0.0 (111 atoms): 469 s on 8 vCPUs (AMD EPYC).", "r²SCAN+rVV10 points of a first look at a cluster, in the DFT code, 8 runs (111 atoms): 136 to 368 s each on 16 vCPUs (AMD EPYC, Intel Xeon, Intel Xeon 6975P-C).", "r²SCAN+rVV10 points of a first look at a cluster (first steps chosen on PET-MAD-S v1.6.0, corrected to them), in the DFT code, 5 runs (111 atoms): 197 to 385 s each on 16 vCPUs (AMD EPYC, Intel Xeon).", "r²SCAN+rVV10 points of a first look at a cluster (first steps chosen on PET-OMat-S v1.0.0, corrected to them), in the DFT code, 3 runs (111 atoms): 229 to 1,060 s each on 16 vCPUs (AMD EPYC, Intel Xeon).", "r²SCAN+rVV10 points that relax a cluster (first steps chosen on PET-MAD-S v1.6.0, corrected to them), in the DFT code, 4 runs (111 atoms): 224 to 903 s each on 16 vCPUs (AMD EPYC, Intel Xeon).", "r²SCAN+rVV10 points that relax a cluster, in the DFT code, 2 runs (111 atoms): 159 to 557 s each on 16 vCPUs (AMD EPYC).", "r²SCAN+rVV10 points that relax a cluster (first steps chosen on PET-OMat-S v1.0.0, corrected to them), in the DFT code, 2 runs (111 atoms): 668 to 794 s each on 16 vCPUs (AMD EPYC, Intel Xeon).", "r²SCAN+rVV10 points that relax a cluster, with the search for lower states (first steps chosen on PET-OMat-S v1.0.0, corrected to them), in the DFT code (111 atoms): 2,281 s on 32 vCPUs (AMD EPYC 9755).", "r²SCAN+rVV10 points that relax a cluster, with the search for lower states (first steps chosen on PET-MAD-S v1.6.0, corrected to them), in the DFT code, 2 runs (111 atoms): 2,333 to 6,158 s each on 32 vCPUs (AMD EPYC, Intel Xeon).", "RPBE points that relax a cluster, with the search for lower states (first steps chosen on PET-MAD-S v1.6.0, corrected to them), in the DFT code, 2 runs (111 atoms): 770 to 1,349 s each on 32 vCPUs (AMD EPYC, Intel Xeon).", "PBEsol points that relax a cluster, with the search for lower states (first steps chosen on PET-MAD-S v1.6.0, corrected to them), in the DFT code, 2 runs (111 atoms): 828 to 2,004 s each on 32 vCPUs (Intel Xeon).", "r²SCAN+rVV10 single points of a cluster lifted off its slab, with the search for lower states, in the DFT code, 2 runs (3 atoms): 222 to 1,271 s each on 8 vCPUs (AMD EPYC, Intel Xeon)."]}